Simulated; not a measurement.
{"subject": "The ideal tensile strength of the Σ11 (113)[1-10] symmetric tilt boundary of NiSi2 (fluorite)", "series": ["Tensile strength of grain boundaries in NiSi2 (fluorite): symmetric tilt about [1-10]", "Tensile strength of grain boundaries in NiSi2 (fluorite): symmetric tilt about [11-2]", "Tensile strength of grain boundaries in NiSi2 (fluorite): the misorientation of the (113) twin, on other planes through [1-10]", "Tensile strength of the Σ11 (113)[1-10] symmetric tilt boundary in fluorite crystals"], "method": "Plane-wave PAW DFT in VASP 6.6.1 (our patched build, which its runs name), at 0 K, without vibrations or spin–orbit coupling. A periodic bicrystal is stretched along its boundaries' normal, with its width held at the bulk's and no shear strain, and its atoms are relaxed at each step. The strength is the highest normal stress on that path. r²SCAN, PBEsol and RPBE each have a path of their own, on their own lattice and with their own random shaking. The cell is too small for a crack or a dislocation to start locally, so this is an ideal strength, far above a real one. The cell has 42 sites, is 3.8 Å across at its narrowest, and has two equivalent boundaries about 12 Å apart. Their starting form was proposed by a search on potentials, relaxed by DFT in our DFT code, and scaled to VASP's lattice. Strains count from that clean cell's height. The steps are of 3% strain, until the stress has fallen by a fifth, or for three steps after its highest. A bicrystal goes on past such a fall while it has slid more than it has opened, and for up to six steps after its highest while its stress is rising again. Two more, of 1.5% and 0.75%, then start from the highest point so far, and from any earlier peak that it fell a fifth from. Each step's start is shaken by 0.02 Å, and relaxed without symmetry, by an optimiser of ours, to 0.008 eV/Å, or until its stress is 30% under the highest. So a stress that is marked as not fully relaxed shows only where we stopped, and might have fallen to nothing. No test for saddles follows, and the highest point usually lies slightly past an instability. The perfect crystal is stretched along the same direction, but unshaken and in its smallest cell, so no slip or longer wave can lower its strength. The datasets are Ni and Si, the cutoff is 450 eV, and the Gaussian smearing is 0.15 eV. The bicrystal's mesh is 8×5×1. Stresses are corrected for the basis's own (Pulay) stress, which was found from the bulk's energies, and is +0.1 GPa in r²SCAN. The k-points that are listed for the lattice's runs are counted before the crystal's symmetry reduced them. The paths have no spin. r²SCAN's highest point is also solved from a start with parallel moments on its transition metals, though a rough first run in PBEsol can remove weak ones.", "known_errors": "In our tests, other shaking and a finer k-mesh changed 15 strengths of six boundaries by a median 2%, but one by over 10% (Cu with Bi), and moved Cu's stresses before the peak by up to 9% of its strength, and Al's by about 5%. Merely rerunning an Ir boundary that rearranges changed its strength by up to 12%. Doubling the cell's narrow side lowered the strength of Mo's Σ5 (310) by 11%, and made the Σ3 (111) of Mo and W give way sooner too, but didn't change that of NiAl's Σ5 (310). A second code, our DFT code, with the unstretched cell's height and shear relaxed, gave seven r²SCAN strengths from 5% lower to 0.5% higher. ", "lab_check": "Ideal strengths of grain boundaries have no lab check, as real ones fail from flaws at far lower stresses.", "doubts": ["Some of these results are doubtful; see the notes after them."], "the_perfect_crystal": {"strain_percent_and_stress_GPa": {"r²SCAN": [[0.0, 0.0], [3.0, 6.4], [6.0, 11.7], [9.0, 16.0], [12.0, 19.3], [15.0, 22.0], [18.0, 24.1], [21.0, 25.2], [24.0, 25.4], [24.75, 25.3], [25.5, 25.1], [27.0, 24.7], [30.0, 23.5], [33.0, 21.8]], "PBEsol": [[0.0, -0.1], [3.0, 6.2], [6.0, 11.4], [9.0, 15.5], [12.0, 18.9], [15.0, 21.7], [18.0, 24.0], [21.0, 25.6], [22.5, 26.1], [23.25, 25.8], [24.0, 25.2], [27.0, 22.8], [30.0, 20.7]], "RPBE": [[0.0, -0.1], [3.0, 5.4], [6.0, 9.8], [9.0, 13.2], [12.0, 16.0], [15.0, 18.2], [18.0, 19.8], [21.0, 20.8], [24.0, 21.0], [24.75, 20.8], [25.5, 20.8], [27.0, 20.3], [30.0, 19.2], [33.0, 17.7]]}, "strength_GPa": {"r²SCAN": 25.4, "PBEsol": 26.1, "RPBE": 21.0}, "r²SCAN_at_the_highest_stress": {"mean_sideways_stress_GPa": 13.4, "shear_stress_on_the_plane_GPa": 0.1}}, "the_boundary": {"strain_percent_and_stress_GPa": {"r²SCAN": [[0.0, 0.1], [3.0, 6.6], [6.0, 11.9], [9.0, 16.1], [12.0, 19.0], [12.75, 19.5], [13.5, 12.0, "not fully relaxed"], [15.0, 16.2], [18.0, 18.5], [21.0, 16.5]], "PBEsol": [[0.0, 0.8], [3.0, 7.1], [6.0, 12.1], [9.0, 16.1], [12.0, 19.2], [13.5, 19.6], [14.25, 20.2], [15.0, 13.0, "not fully relaxed"]], "RPBE": [[0.0, 0.5], [3.0, 5.8], [6.0, 10.0], [9.0, 13.2], [12.0, 15.7], [13.5, 16.1], [14.25, 16.2], [15.0, 10.2, "not fully relaxed"]]}, "last_stress_before_it_first_gave_way_GPa": {"PBEsol": 19.2, "RPBE": 15.7}, "strength_GPa": {"r²SCAN": 19.5, "PBEsol": 20.2, "RPBE": 16.2}, "r²SCAN_at_the_highest_stress": {"mean_sideways_stress_GPa": 11.2, "shear_stress_on_the_plane_GPa": 0.0}, "r²SCAN_structures": {"most_stretched_bond": {"atoms": "Si–Si", "length_A": {"at_0_percent": 2.65, "at_the_highest_stress": 3.26}, "its_nearer_atom_from_a_boundary_A": 1.3}, "roomiest_hole": {"at_0_percent": {"radius_to_the_nearest_nucleus_A": 2.3, "that_atom's_first_distance_from_a_boundary_A": 4}, "at_the_highest_stress": {"radius_to_the_nearest_nucleus_A": 2.3, "that_atom's_first_distance_from_a_boundary_A": 5}, "at_21_percent": {"radius_to_the_nearest_nucleus_A": 2.7, "that_atom's_first_distance_from_a_boundary_A": 1}}, "largest_sideways_slip_between_neighbours_A": {"at_the_highest_stress": 0.2, "at_21_percent": 2.2}}}, "result": {"strength_GPa": {"r²SCAN": 19.5, "PBEsol": 20.2, "RPBE": 16.2}, "change_from_the_perfect_crystal_percent": {"r²SCAN": -23.2, "PBEsol": -22.8, "RPBE": -22.8}, "agreement": "The methods span 20% of the highest strength. In r²SCAN, PBEsol and RPBE it's weaker than the perfect crystal. In PBEsol and RPBE a boundary rearranged before its highest stress, so that comparison is less sure."}, "structure": {"about": "The bicrystal at its highest stress, relaxed in r²SCAN, in Cartesian Å. Its boundaries began near 0.5 and 0.0 of its height.", "cell": [[3.807, 0.0, 0.0], [1.904, 6.313, 0.0], [0.0, 0.0, 26.333]], "atoms": ["Si 1.40 3.11 0.00", "Ni 1.67 0.68 0.01", "Si 3.29 4.62 0.02", "Si 5.62 6.41 1.63", "Ni 1.92 4.09 2.20", "Si 1.84 1.71 2.33", "Si 3.81 3.55 3.53", "Ni 3.80 1.18 3.83", "Si 1.90 5.17 4.32", "Si 1.90 0.62 5.22", "Ni 3.81 4.63 5.77", "Si 3.80 2.28 6.00", "Si 1.91 4.05 7.16", "Ni 1.89 1.70 7.39", "Si 3.81 5.71 7.94", "Si 3.81 1.16 8.84", "Ni 1.91 5.15 9.33", "Si 1.90 2.78 9.63", "Si 3.87 4.62 10.84", "Ni 3.79 2.24 10.96", "Si 0.09 -0.08 11.53", "Si 2.43 1.70 13.21", "Si 4.32 3.21 13.16", "Ni 4.05 5.64 13.17", "Si 0.11 -0.09 14.79", "Ni 3.80 2.23 15.36", "Si 3.88 4.60 15.50", "Si 1.91 2.77 16.70", "Ni 1.93 5.14 16.99", "Si 3.83 1.15 17.48", "Si 3.83 5.69 18.39", "Ni 1.91 1.69 18.93", "Si 1.93 4.04 19.17", "Si 3.82 2.27 20.32", "Ni 3.83 4.62 20.56", "Si 1.92 0.61 21.10", "Si 1.91 5.16 22.01", "Ni 3.81 1.17 22.50", "Si 3.82 3.54 22.80", "Si 1.86 1.70 24.01", "Ni 1.93 4.08 24.13", "Si 5.63 6.40 24.70"]}, "notes_on_the_results": {"doubts": ["In PBEsol and RPBE, the boundary gave way in part before its highest stress, so that is a rearranged structure's, and may depend much on the steps and the shaking."]}, "run_times": ["r²SCAN stresses of the perfect crystal, for its lattice, in VASP (3 atoms): 204 s on 16 vCPUs (AMD EPYC).", "PBEsol stresses of the perfect crystal, for its lattice, in VASP (3 atoms): 64 s on 16 vCPUs (AMD EPYC).", "RPBE stresses of the perfect crystal, for its lattice, in VASP (3 atoms): 122 s on 16 vCPUs (AMD EPYC).", "r²SCAN relaxation in VASP, 10 runs (42 atoms): 505 to 2,842 s each on 32 vCPUs (AMD EPYC, Intel Xeon).", "r²SCAN single point from other starting moments in VASP (42 atoms): 566 s on 32 vCPUs (AMD EPYC).", "PBEsol relaxation in VASP, 8 runs (42 atoms): 233 to 1,045 s each on 32 vCPUs (AMD EPYC, Intel Xeon).", "RPBE relaxation in VASP, 8 runs (42 atoms): 190 to 1,581 s each on 32 vCPUs (AMD EPYC, Intel Xeon).", "r²SCAN relaxation in VASP, 14 runs (3 atoms): 164 to 723 s each on 16 vCPUs (AMD EPYC, Intel Xeon).", "r²SCAN single point from other starting moments in VASP (3 atoms): 627 s on 16 vCPUs (AMD EPYC).", "PBEsol relaxation in VASP, 13 runs (3 atoms): 60 to 182 s each on 16 vCPUs (AMD EPYC, Intel Xeon).", "RPBE relaxation in VASP, 14 runs (3 atoms): 46 to 191 s each on 16 vCPUs (AMD EPYC, Intel Xeon)."]}